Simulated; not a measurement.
{"property": "how strain changes a point defect's energies", "host": "monoclinic HfO2", "formula": "HfO2", "defect": "Ti on a site of Hf paired with an interstitial H", "symbol": "Ti_Hf–H_i", "method": "Plane-wave PAW DFT, in a supercell of 144 sites with one k-point away from Γ, Gaussian smearing of 0.01 eV and no symmetry, at 0 K and without vibrations, dispersion or spin–orbit coupling. Each charge starts from its own lowest site, structure and spin, which a search of many sites, rebonded shapes and random moves had found in r²SCAN and HSE06, without strain and with an older build. HSE06 relaxed the atoms to 0.005 eV/Å without strain, and to 0.01 at each strain of the series. DD-r²SCAN and r²SCAN each moved the atoms again, without strain. Each method has its own lattice and elastic constants, and its cutoff's middle is 510 eV in HSE06, 570 eV in DD-r²SCAN and 570 eV in r²SCAN. DD-r²SCAN is a dielectric-dependent global hybrid on r²SCAN, whose 22.0% of exact exchange is the inverse of r²SCAN's optical permittivity. Each relaxed cell was searched for lower electronic states, with an open shell's net spin held. A strained one starts from the unstrained structure and magnetic order, so another form may come lower under strain. Dipoles come from the stress less the perfect supercell's, averaged over the defect's own symmetry. Charged formation energies have Kumagai and Oba's correction, with r²SCAN's static permittivity and its slope in the strain. Their dipoles take the band edge's own slope, in place of the program's estimated offset.", "known_error": "Against measurements, and as a share of their mean size, HSE06 missed the volumes of 12 dopants in Si, Ge, GaAs and diamond by 20% on average, the pressure shifts of 16 levels in Si, Ge, GaAs and InP by 19%, and the traceless dipoles of 6 defects in Si and diamond by 26%, with every clear sign right. Most of those levels' shifts are largely the band's own. No other host was checked, and so no oxide or nitride.", "definitions": "Strain and stress are positive in tension. The conventional cell's a lies along x and its b in the plane of x and y, and tensors are listed as xx, yy, zz, yz, xz and xy. The elastic dipole is minus the formation energy's slope in the strain, with the atoms' chemical potentials fixed. The relaxation volume is that energy's slope in the pressure, where 1 Å³ is 6.24 meV/GPa. It's the crystal's change of volume at a fixed number of sites. An atom's listed neighbours are only its nearest, and may leave out bonds that are over about a tenth longer. A charged defect's values depend on where its electrons go, and have the Fermi level tied to the valence band's top unless they name the conduction band. Where a strain splits either edge, dipoles and slopes take its mean, while the series takes the highest valence state and the lowest conduction one. Under biaxial strain the crystal is a film on the named plane with a free face, and under uniaxial stress a bar along the named direction with free sides, both by linear elasticity. The values hold only for the printed form and its copies under the host's symmetry. Any form on an unlike site or along an unlike bond wasn't strained, though it can lie close in energy and have slopes of the other sign.", "notes": ["At the charge -2: In the search this pair lay above its separated parts at every Fermi level, so it isn't bound, and would last only while they can't move.", "By the search it can also take the charge -3, at which it wasn't strained.", "All the methods share a supercell and k-point that needn't have the host's symmetry. Where an unpaired electron has nearly equal orbitals to choose from, that can pick one or turn the dipole.", "At a biaxial strain of -2% in HSE06, the charge -2 may have changed its form, as an atom moved 0.46 Å."], "host_crystal": {"space_group": "P2_1/c", "a_b_c_Å": {"HSE06": [5.127, 5.174, 5.302], "DD-r²SCAN": [5.102, 5.164, 5.274], "r²SCAN": [5.113, 5.182, 5.295]}, "β_in_HSE06_degrees": 99.6, "volume_per_atom_Å3": {"HSE06": 11.56, "DD-r²SCAN": 11.42, "r²SCAN": 11.53}, "bulk_modulus_GPa": {"HSE06": 209, "DD-r²SCAN": 202, "r²SCAN": 195}, "elastic_constants_in_HSE06_GPa": {"C11": 358, "C12": 180, "C13": 107, "C15": 45, "C22": 421, "C23": 174, "C25": -9, "C33": 305, "C35": 2, "C44": 97, "C46": -11, "C55": 101, "C66": 141}, "band_gap_eV": {"HSE06": 5.72, "DD-r²SCAN": 6.59, "r²SCAN": 4.59}, "gap_under_pressure_meV_per_GPa": {"HSE06": 0.4, "DD-r²SCAN": 7.8, "r²SCAN": 5.4}, "dipole_to_add_per_unit_charge_for_the_conduction_band_in_HSE06_eV": [0.9, 1.7, -2.1, 0.0, -2.7, 0.0]}, "states": [{"charge": 1, "net_spin_μB": 0, "structure_in_HSE06": {"point_group_within_0.1_Å": "1", "in_words": "One Ti has 6 O at 1.84 to 2.12 Å and 1 O at 2.35 Å, and lies 0.20 Å from a site of Hf, which in the perfect crystal has 7 neighbours at a mean 2.15 Å. One H lies between the sites, with 1 O at 0.97 Å.", "nearest_atoms_Å": ["Ti 0.48 1.01 0.26", "H -0.47 -1.03 -0.28", "O -1.12 -0.34 -0.07", "O -0.74 2.21 0.92", "O 1.93 1.92 -0.68", "O -0.32 1.50 -1.55", "O 1.04 -0.52 1.56", "O 1.47 -0.72 -0.99", "O 1.54 1.91 1.84"]}, "Bader_charges_and_volumes_in_HSE06": "Ti +2.41 e and 7.1 Å³; H +0.60 e and 1.7 Å³; the perfect host's Hf +2.77 e and 9.8 Å³; the perfect host's O -1.39 e and 12.5 Å³", "elastic_dipole_eV": {"HSE06": [-6.9, -4.3, -1.9, 1.0, -1.0, 2.9], "DD-r²SCAN": [-7.4, -4.7, -2.9, 0.8, -1.0, 3.2], "r²SCAN": [-6.5, -3.9, -2.1, 0.7, -1.0, 2.9]}, "relaxation_volume_Å3": {"HSE06": -3.1, "DD-r²SCAN": -3.7, "r²SCAN": -3.1}, "relaxation_volume_with_the_Fermi_level_at_the_conduction_band_Å3": {"HSE06": -3.1, "DD-r²SCAN": -2.4, "r²SCAN": -2.3}, "slopes_of_the_formation_energy": {"meV_per_%_of_biaxial_strain": {"(0 0 1)": {"HSE06": 91, "DD-r²SCAN": 91, "r²SCAN": 81}}, "meV_per_%_of_strain_under_uniaxial_stress": {"[1 0 0]": {"HSE06": 45, "DD-r²SCAN": 48, "r²SCAN": 43}}}}, {"charge": 0, "net_spin_μB": 1, "structure_in_HSE06": {"point_group_within_0.04_Å": "1", "in_words": "One Ti has 7 O at 2.07 to 2.20 Å and 1 H at 2.20 Å, and lies 0.15 Å from a site of Hf, which in the perfect crystal has 7 neighbours at a mean 2.15 Å. One H lies between the sites, with 1 O at 0.98 Å. The largest moments, in μB, are 0.87 on Ti.", "nearest_atoms_Å": ["Ti 1.08 0.08 -0.22", "H -1.07 -0.10 0.20", "O -0.82 -0.90 -0.30", "O -0.26 1.46 0.57", "O 0.25 0.66 -2.02", "O 2.58 1.16 -1.19", "O 1.61 -1.41 1.24", "O 2.06 -1.51 -1.38", "O 2.10 1.08 1.45"]}, "Bader_charges_and_volumes_in_HSE06": "Ti +2.10 e and 8.2 Å³; H +0.61 e and 1.5 Å³", "elastic_dipole_eV": {"HSE06": [-1.2, -2.9, -4.4, -0.6, -1.4, 2.0], "DD-r²SCAN": [-1.3, -3.0, -4.5, -0.6, -1.4, 2.2], "r²SCAN": [-1.2, -3.0, -4.3, -0.5, -1.5, 2.0]}, "relaxation_volume_Å3": {"HSE06": -2.1, "DD-r²SCAN": -2.1, "r²SCAN": -2.2}, "slopes_of_the_formation_energy": {"meV_per_%_of_biaxial_strain": {"(0 0 1)": {"HSE06": -4, "DD-r²SCAN": -4, "r²SCAN": -3}}, "meV_per_%_of_strain_under_uniaxial_stress": {"[1 0 0]": {"HSE06": -12, "DD-r²SCAN": -9, "r²SCAN": -11}}}}, {"charge": -2, "net_spin_μB": 1, "structure_in_HSE06": {"point_group_within_0.04_Å": "1", "in_words": "One Ti has 7 O at 1.96 to 2.40 Å, and lies on a site of Hf, which in the perfect crystal has 7 neighbours at a mean 2.15 Å. One H lies between the sites, with 2 Hf at 1.98 to 2.01 Å, 4 O at 2.16 to 2.26 Å and 1 Hf at 2.46 Å. The host's other largest moves are O by 0.37 Å. The largest moments, in μB, are 0.88 on Ti.", "nearest_atoms_Å": ["Ti 1.42 0.24 -0.54", "H -1.40 -0.26 0.52", "O -0.01 -1.04 -0.94", "Hf -1.88 -0.18 2.48", "Hf -1.40 -2.18 0.04", "O 0.30 1.75 0.24", "O 0.69 0.97 -2.35", "O -2.63 1.39 1.21", "O -3.24 -1.29 1.00", "O 3.02 1.37 -1.44", "O 2.10 -1.23 0.98", "O 2.60 -1.31 -1.69", "O -0.77 -1.83 2.01", "O 2.64 1.33 1.21", "Hf -3.62 0.25 -0.42"]}, "Bader_charges_and_volumes_in_HSE06": "Ti +2.09 e and 8.5 Å³; H -0.53 e and 5.8 Å³", "elastic_dipole_eV": {"HSE06": [7.8, -1.7, -2.2, -2.8, -3.4, 0.7], "DD-r²SCAN": [9.5, -2.3, 0.9, -3.1, -3.6, 0.4], "r²SCAN": [8.9, -2.1, 0.3, -3.0, -3.5, 0.5]}, "relaxation_volume_Å3": {"HSE06": 1.9, "DD-r²SCAN": 4.2, "r²SCAN": 3.7}, "relaxation_volume_with_the_Fermi_level_at_the_conduction_band_Å3": {"HSE06": 1.8, "DD-r²SCAN": 1.7, "r²SCAN": 2.0}, "slopes_of_the_formation_energy": {"meV_per_%_of_biaxial_strain": {"(0 0 1)": {"HSE06": -93, "DD-r²SCAN": -75, "r²SCAN": -76}}, "meV_per_%_of_strain_under_uniaxial_stress": {"[1 0 0]": {"HSE06": -104, "DD-r²SCAN": -122, "r²SCAN": -115}}}}], "levels": [{"transition": "(+1/0)", "above_the_valence_band_eV": {"DD-r²SCAN": 3.66, "r²SCAN": 2.9}, "growth_of_its_distance_from_the_valence_band_meV_per_GPa": {"HSE06": 7, "DD-r²SCAN": 10, "r²SCAN": 6}, "growth_of_its_distance_from_the_conduction_band_meV_per_GPa": {"HSE06": -6, "DD-r²SCAN": -2, "r²SCAN": -1}}, {"transition": "(0/-2)", "above_the_valence_band_eV": {"HSE06": 4.39, "DD-r²SCAN": 4.87, "r²SCAN": 3.57}, "growth_of_its_distance_from_the_valence_band_meV_per_GPa": {"HSE06": 12, "DD-r²SCAN": 20, "r²SCAN": 18}, "growth_of_its_distance_from_the_conduction_band_meV_per_GPa": {"HSE06": -12, "DD-r²SCAN": -12, "r²SCAN": -13}}], "agreement_of_the_methods": "Each of the defect's volumes and slopes has 3 methods. Of the 14 that aren't close to zero, they agree on every sign, and their range is a median 18% of the largest size. They agree on the order of the charges' volumes.", "series_in_HSE06": {"hydrostatic_pressure": {"volume_change_%": [-1.5, 0.0, 1.5], "pressure_GPa": [3.05, 0.0, -3.16], "band_gap_eV": [5.732, 5.718, 5.723], "charge_+1": {"change_in_formation_energy_meV": [-69, 0, 51], "the_same_at_the_conduction_band_meV": [-55, 0, 55], "mean_distance_from_Ti_to_its_3_nearest_O_Å": [1.945, 1.945, 1.945], "mean_distance_from_H_to_its_1_nearest_O_Å": [0.97, 0.968, 0.967]}, "charge_0": {"change_in_formation_energy_meV": [-43, 0, 36], "mean_distance_from_Ti_to_its_7_nearest_O_Å": [2.121, 2.133, 2.145], "mean_distance_from_H_to_its_1_nearest_O_Å": [0.98, 0.981, 0.981]}, "charge_-2": {"change_in_formation_energy_meV": [63, 0, -23], "mean_distance_from_Ti_to_its_4_nearest_O_Å": [2.055, 2.059, 2.063], "mean_distance_from_H_to_its_2_nearest_Hf_Å": [1.979, 1.997, 2.015]}, "(+1/0)_above_the_valence_band_eV": [3.346, 3.305], "(0/-2)_above_the_valence_band_eV": [4.443, 4.391, 4.361]}, "biaxial_strain_on_(0 0 1)": {"strain_%": [-2.0, -1.0, 0.0, 1.0, 2.0], "stress_GPa": [-8.91, -4.41, 0.0, 4.24, 8.28], "volume_change_per_unit_strain": 1.08, "band_gap_eV": [5.882, 5.782, 5.718, 5.67, 5.63], "rise_of_the_valence_top_beyond_its_mean_slope_meV": [-37, -8, 0, -7, -28], "charge_+1": {"change_in_formation_energy_meV": [-248, -106, 0, 75, 118], "the_same_at_the_conduction_band_meV": [-84, -43, 0, 27, 30], "mean_distance_from_Ti_to_its_3_nearest_O_Å": [1.939, 1.943, 1.945, 1.945, 1.944], "mean_distance_from_H_to_its_1_nearest_O_Å": [0.967, 0.968, 0.968, 0.969, 0.969]}, "charge_0": {"change_in_formation_energy_meV": [7, 3, 0, -7, -21], "mean_distance_from_Ti_to_its_7_nearest_O_Å": [2.114, 2.123, 2.133, 2.142, 2.152], "mean_distance_from_H_to_its_1_nearest_O_Å": [0.985, 0.983, 0.981, 0.979, 0.977]}, "charge_-2": {"change_in_formation_energy_meV": [154, 94, 0, -86, -164], "mean_distance_from_Ti_to_its_4_nearest_O_Å": [2.041, 2.05, 2.059, 2.068, 2.075], "mean_distance_from_H_to_its_2_nearest_Hf_Å": [2.226, 2.087, 1.997, 1.985, 1.978]}, "(0/-2)_above_the_valence_band_eV": [4.464, 4.436, 4.391, 4.351, 4.319]}, "uniaxial_stress_along_[1 0 0]": {"strain_%": [-1.0, 0.0, 1.0], "stress_GPa": [-2.48, 0.0, 2.59], "volume_change_per_unit_strain": 0.49, "band_gap_eV": [5.737, 5.718, 5.7], "charge_+1": {"change_in_formation_energy_meV": [-46, 0, 43], "the_same_at_the_conduction_band_meV": [-27, 0, 24], "mean_distance_from_Ti_to_its_3_nearest_O_Å": [1.945, 1.945, 1.945], "mean_distance_from_H_to_its_1_nearest_O_Å": [0.969, 0.968, 0.967]}, "charge_0": {"change_in_formation_energy_meV": [10, 0, -14], "mean_distance_from_Ti_to_its_7_nearest_O_Å": [2.13, 2.133, 2.136], "mean_distance_from_H_to_its_1_nearest_O_Å": [0.979, 0.981, 0.982]}, "charge_-2": {"change_in_formation_energy_meV": [107, 0, -100], "mean_distance_from_Ti_to_its_4_nearest_O_Å": [2.057, 2.059, 2.062], "mean_distance_from_H_to_its_2_nearest_Hf_Å": [1.994, 1.997, 1.998]}, "(0/-2)_above_the_valence_band_eV": [4.439, 4.391, 4.347]}}, "run_times": ["HSE06 relaxation and search for lower states of the perfect supercell, in the DFT code (144 atoms): 42 s on one H200.", "HSE06 relaxation and search for lower states, in the DFT code, 3 runs (145 atoms): 46 to 78 s each on one H100.", "HSE06 relaxations and searches for lower states under strain of the perfect supercell, in the DFT code, 2 runs (144 atoms): 76 to 92 s each on one H200.", "HSE06 relaxations and searches for lower states under strain of the perfect supercell, in the DFT code (144 atoms): 138 s on one H100.", "HSE06 relaxations and searches for lower states under strain, in the DFT code, 3 runs (145 atoms): 283 to 435 s each on one H100.", "DD-r²SCAN relaxation and search for lower states of the perfect supercell, in the DFT code (144 atoms): 56 s on one H200.", "DD-r²SCAN relaxation and search for lower states, in the DFT code, 3 runs (145 atoms): 59 to 95 s each on one H100.", "r²SCAN relaxation and search for lower states of the perfect supercell, in the DFT code (144 atoms): 178 s on 16 vCPUs (AMD EPYC).", "r²SCAN relaxation and search for lower states, in the DFT code, 3 runs (145 atoms): 150 to 789 s each on 16 vCPUs (AMD EPYC, Intel Xeon)."]}